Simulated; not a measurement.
{"formula": "NaGdPdO3", "space_group": "C2/m", "property": "effective masses", "method": {"name": "r²SCAN without spin–orbit coupling or phonons, as the bare bands' conductivity masses, averaged over each edge's carriers at 300 K", "program": "The DFT code and BoltzTraP2 26.3.1", "known_error": "We have no test on magnets, whose masses depend strongly on the functional."}, "notes": ["A carrier's mass is the harmonic mean over directions.", "The distance to the next band is the least at one k-point, among the states within 0.1 eV of the edge.", "Spin–orbit coupling on its heavy atoms can change the masses markedly.", "The moments are held in their order, which a real crystal may have lost at 300 K. Another order, even of nearly the same energy, can halve or double a heavy mass.", "Values are capped at 50 mₑ. A heavier mass is only rough, and the interpolation's noise can make it far too light.", "Coordinates of k are in the reciprocal axes of the conventional cell.", "The remaining notes are on the crystal's structure and ground state.", "r²SCAN can choose the wrong magnetic order, or give one to a crystal that really has none."], "caution": "Some of these results are doubtful; see the notes after them.", "values": {"electron_mass_mₑ": 0.55, "electron_masses_by_direction_mₑ": {"along b": 0.18, "at 6° from a": 27, "at 6° from the normal to the ab plane": "over 50"}, "electron_density_of_states_mass_mₑ": 3.7, "effective_density_of_conduction_states_at_300_K_per_cm3": 1.8e+20, "conduction_bottom_at": "zone-boundary point k = (1, 0, 0)", "distance_to_the_next_conduction_band_of_its_spin_eV": 0.14, "hole_mass_mₑ": 1.3, "hole_masses_by_direction_mₑ": {"along c": 0.49, "along b": 2.9, "normal to the bc plane": "over 50"}, "hole_density_of_states_mass_mₑ": 6.2, "effective_density_of_valence_states_at_300_K_per_cm3": 3.9e+20, "valence_top_at": "near k = (0.81, 0.31, −0.01)", "distance_to_the_next_valence_band_of_its_spin_eV": 0.07}, "structure": {"cell": {"a": 12.859, "b": 3.879, "c": 6.671, "beta": 105.58}, "sites": [["Na", "4i", 0.1514, 0, 0.0739], ["Gd", "4i", 0.1503, 0, 0.5866], ["Pd", "4i", 0.4965, 0, 0.758], ["O", "4i", 0.0049, 0, 0.2869], ["O", "4i", 0.3306, 0, 0.6483], ["O", "4i", 0.3402, 0, 0.1951]], "relaxed_in": "r²SCAN", "starting_structure": "a guess, made by putting other elements into a structure that a learned potential had relaxed, and scaling its cell"}, "ground_state": {"method": "r²SCAN", "program": "dft", "energy_above_hull_meV_per_atom": 57, "magnetic_order": "antiferromagnetic"}, "notes_on_the_results": {"notes": ["Electrons, whose edge lies at the zone-boundary point k = (1, 0, 0): 0.18 mₑ along b, 26.9 at 6° from a and 130 at 6° from the normal to the ab plane, with a harmonic mean of 0.55. Their density-of-states mass, with all bands and valleys, is 3.74 mₑ. At the edge's own wavevector, the next band of its spin lies 0.20 eV higher. Among the states within 0.1 eV of the edge, that vertical distance falls to about 0.14 eV.", "Holes, whose edge lies at a point near k = (0.81, 0.31, −0.01): 0.49 mₑ along c, 2.87 along b and 77 normal to the bc plane, with a harmonic mean of 1.26. Their density-of-states mass, with all bands and valleys, is 6.25 mₑ. At the edge's own wavevector, the next band of its spin lies 0.34 eV lower. Among the states within 0.1 eV of the edge, that vertical distance falls to about 0.07 eV.", "HSE06 puts the valence top near k = (0.5, 0.3, 0), so the holes' masses may differ from these.", "The gap of these bands, 0.93 eV, is well under HSE06's, 2.28, so a light band's mass is probably too light.", "The remaining notes are on the crystal's structure and ground state.", "At its size, the gap in r²SCAN is typically 20 to 40% too narrow, by our tests, and can be under half the real one."]}, "run_times": {"this_property": ["r²SCAN single point with band energies, 6 runs (12 atoms, 240 k-points, spin-polarised): from 42 s (bands at 1 k-point) to 98 s (bands at 296 k-points) on 16 vCPUs (Intel Xeon), summing to 7.0 min.", "BoltzTraP2, band interpolation and Boltzmann transport (12 atoms, 14 bands, 622 irreducible k-points): 12 s on 4 vCPUs (Intel Xeon).", "Together these used 1.9 vCPU-hours."]}}